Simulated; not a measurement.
{"film": "amorphous InGaZnO₄ of low density (5.53 g/cm³)", "defect": "one added O", "series": "Added O atoms in amorphous InGaZnO₄ of low density (5.53 g/cm³), from site to site", "method": "Plane-wave PAW DFT in our DFT code, at the one k-point (¼, ¼, ¼) and at the film's own fixed lattice. r²SCAN found the structures, with the middle of a smooth cutoff at 330 eV in the searches and then at 540 eV. HSE06, DD-PBE0 and HISS are single points at those structures, at 510 eV. DD-PBE0 has 1/ε∞ = 0.292 of exact exchange, by the film's calculated ε∞, and HISS is a double range-separated hybrid. An even number of electrons was relaxed without spin, and then tested for a lower magnetic state in r²SCAN, but in the hybrids only at a peroxide's saddles with a narrow gap. \"HSE06, relaxed\" is no single point, but has each structure converged again in HSE06. At each charge DFT relaxed starting structures about the site. Where a first round of those gave a form of the wanted sort, with an even number of electrons, a learned potential proposed more. The lowest form of that sort was taken, which needn't be the lowest in the cell. Where hops were searched, it then settled, step by step, into any lower minimum that it reaches with its charge kept, either over less than 0.2 eV or, if that minimum is no hop away, by a way no higher than its lowest hop. The film wasn't annealed about it. At −2 the added O is an oxide ion like the rest, and is taken to be the one that is left over when all O are matched to the perfect film's sites by the least movement. At 0 two O are bonded, as a peroxide. The first starts lay within about 3.5 Å of the chosen O, and were followed wherever they relaxed to. The charge −1, which has one hole within 4.2 Å of the added O, was searched from their forms. A single hole counts as trapped if two atoms have at least 0.45 of its spin in r²SCAN, by Hirshfeld's moments. r²SCAN tends to spread a hole, and to distort the film too little about it. It may find none where a hybrid would, and the hybrids' single points may bind one too weakly. That, or a missed form, would make the correlation energy U too low. So a hole was also relaxed in HSE06 directly, with the metals pushed back from one O near the defect, and the spin set there. It began from r²SCAN's lowest minimum, or from the form with no hole, and r²SCAN's starts may include its result. In \"HSE06, relaxed\", levels and comparisons between sites take the lower of the two forms, unless that hole went over 4.2 Å away. Where it's over 0.1 eV the lower, those comparisons leave out the other methods' values that involve this charge, as a film's means always do. They leave out those values in every method where HSE06's hole didn't stay at the defect, and r²SCAN's lies over 0.2 eV above one that spread or went elsewhere. A hop moves the defect by over 1.5 Å, or changes which anions are bonded to each other. It keeps its charge all the way, and in r²SCAN has a barrier back of at least 0.15 eV. Ways on which the charge leaves for a band weren't aimed at, and don't count. An oxide ion often moves by pushing on the next, so any O within 3 Å of it may make that move. But where the spare's own place moves no more than 1.5 Å, it's called a rearrangement, and isn't ranked among the ion's hops. A peroxide's paths were searched without spin, so a lower one on which its two holes part would be missed. A hop's barrier is r²SCAN's highest saddle over the start, with no zero-point energy or correction for images. Where it has several, those within 0.1 eV of that one were tested too, and some lower ones, as where its prefactor is large. So was every saddle at which a peroxide's bond is over 1.6 Å long, or shared with a third O, as the hybrids raise those. Its rate adds the waiting time over any of them that lengthens the wait by a quarter or more in some method. An untested one may still be the slowest. A rate is along that one way, and counts no time in any minimum but the start. A hop's end may fall further. A single hop may be undone, so these aren't the activation energies of diffusion. Climbing-image nudged elastic bands (NEBs) ran towards the likeliest neighbouring minima. A saddle was sought at each hump, and any that converged was relaxed down both sides, until saddles, or NEBs with no hump, joined the two ends, or a few rounds had run. The lowest hops found are given, with each sort of end in turn. Rates are from harmonic transition-state theory with quantum modes and no thermal expansion, times Skodje and Truhlar's tunnelling factor for a parabolic barrier. A prefactor is one saddle's rate divided by exp(−barrier/kT), so it includes the zero-point energy, which the barrier leaves out. Every method's rate has r²SCAN's prefactor, in which any other mode within 15 cm⁻¹ of zero counts as 15. The modes are the whole cell's, at the lower cutoff. Structures and charges are r²SCAN's. A way that was still unjoined after a few rounds of NEBs was dropped, unless those put it under every joined hop, in which case more were run. In, Ga and Zn count as bonded to O, F or N within 2.65, 2.35 and 2.5 Å, and to Cl within 0.35 more. Two anions are bonded within 2.1 Å, or 2.3 with Cl. A metal's count of O leaves out an added O₂. Its bond to O is broken or made if it passes that length by 0.15 Å on both sides.", "film's_making": "The film is modelled by 8 cubic, periodic and stoichiometric cells of 168 atoms, with no surface and no hydrogen of their own. A learned potential cooled each from a melt, at 10 K/ps from 1,900 to 700 K, in a swollen box that it then released, which left it less dense, with wider voids. r²SCAN relaxed the cells to zero pressure, though a cube keeps a shear stress of about 1 GPa, and aged them: it put a vacancy (neutral, and +2) or a proton at each O, or a hydride beside each metal atom, relaxed, undid that and relaxed again, and kept any form that was over 0.04 eV lower with no O–O or metal–metal bond. A wider search can still find lower ones. A sputtered or ALD film isn't made so, and its structure may differ.", "known_errors": "At 14 sites of seven such defects in two compositions, r²SCAN's search was repeated with about twice the starts and paths. Two, of F and Cl in an O's place, found lower starts and hadn't ended. Of the others' 14 lowest barriers, eight stayed within 0.05 eV, and six fell, by 3 to 23%, so a lower hop is often missed. Converged again in cells four times as large, in r²SCAN at the lower cutoff, 13 barriers moved by 0.06 eV (root mean square; 4% of their mean), and one of them by about 20%. Another, which moves 26 atoms, didn't converge there. At the same structures, 94 r²SCAN barriers, none of them O₂'s, differed in VASP by 0.05 eV (root mean square; 4% of their mean), and the oxide ion's by 9%. Against the RPA at the same structures, 131 barriers of F, Cl, N₂ and the oxide ion differed by 8% in r²SCAN, 4% in HSE06, 5% in DD-PBE0 and 14% in HISS (root mean squares, over their mean of 1.3 eV). But 31 of a peroxide were on average 5% under the RPA's in r²SCAN, and 28% over it in HSE06, 33% in DD-PBE0 and 55% in HISS. These defects' prefactors weren't tested, and nor was the harmonic approximation.", "lab_check": "We know of no measured barrier or rate that is surely this defect's, so these values are unchecked.", "cell": {"atoms": "In24 Ga24 Zn24 O96", "side_Å": 13.14, "film's_density_g/cm³": 5.53}, "site": "cell 7, site 136, an O that was chosen at random, apart from its cell's others", "charges": [{"charge": "−2", "start": {"it_is": "an oxide ion", "its_anions": [{"atom": "O", "its_metals_(and_how_many_O_each_has)": "Zn at 1.97 Å (5 O), In at 2.05 Å (6 O), In at 2.08 Å (5 O)", "Bader_charge_e": -1.24}]}, "other_charges'_lowest_forms,_with_electrons_at_the_conduction_edge": {"0": {"away_Å": 3.1, "over_this_start,_with_that_move_but_no_barrier_eV": {"r²SCAN": 1.49, "HSE06": 1.71, "DD-PBE0": 2.62, "HISS": 2.41, "HSE06, relaxed": 1.76}}, "−1": {"away_Å": 2.6, "over_this_start,_with_that_move_but_no_barrier_eV": {"r²SCAN": 0.79, "HSE06": 0.89, "DD-PBE0": 1.26, "HISS": 0.95, "HSE06, relaxed": 0.91}}}, "search": "43 relaxations at neighbouring places, 26 NEBs and 28 saddles, some of which may be the same", "hops": [{"hop": "the spare oxide ion moves on", "the_spare's_place_moves,_whichever_O_takes_it,_by_Å": 3.54, "saddles_on_the_way": 4, "film's_change": {"furthest_move": "O by 1.69 Å", "move_over_0.5_Å": "13 O, 2 Ga, 3 Zn and 3 In", "bonds_broken": "5 In–O, 1 Ga–O and 2 Zn–O", "bonds_made": "3 In–O, 3 Ga–O and 3 Zn–O"}, "saddle": {"its_unstable_mode_moves_most": "O", "moving_O's_metals": "Ga at 1.83 Å (4 O), Zn at 1.95 Å (4 O)", "imaginary_wavenumber_cm⁻¹": 108}, "end": {"it_is": "an oxide ion", "its_anions": [{"atom": "O", "its_metals_(and_how_many_O_each_has)": "Ga at 1.99 Å (5 O), In at 2.02 Å (5 O), In at 2.46 Å (6 O)", "Bader_charge_e": -1.29}]}, "end_over_the_start_eV": {"r²SCAN": 0.24, "HSE06": 0.38, "DD-PBE0": 0.49, "HISS": 0.78, "HSE06, relaxed": 0.32}, "barrier_eV": {"r²SCAN": 0.42, "HSE06, relaxed": 0.33}, "barrier's_range_across_methods": {"eV": 0.11, "percent_of_their_mean": 30}, "zero-point_change_eV": 0.01, "other_saddles_that_slow_it": [{"over_r²SCAN's_highest_eV": {"r²SCAN": -0.07, "HSE06": 0.17, "DD-PBE0": 0.29, "HISS": 0.64}, "imaginary_wavenumber_cm⁻¹": 103, "zero-point_change_eV": -0.11, "prefactor_THz": {"100 °C": 37.0, "250 °C": 21.0, "400 °C": 16.0}}], "rates": {"100 °C": {"prefactor_THz": 3.8, "log10_of_the_rate_per_second": {"r²SCAN": 7.0, "HSE06": 6.7, "DD-PBE0": 5.1, "HISS": 0.8, "HSE06, relaxed": 6.7}, "range_in_decades": 6.2}, "250 °C": {"prefactor_THz": 4.2, "log10_of_the_rate_per_second": {"r²SCAN": 8.6, "HSE06": 8.4, "DD-PBE0": 7.3, "HISS": 4.2, "HSE06, relaxed": 8.4}, "range_in_decades": 4.4}, "400 °C": {"prefactor_THz": 4.3, "log10_of_the_rate_per_second": {"r²SCAN": 9.5, "HSE06": 9.3, "DD-PBE0": 8.5, "HISS": 6.1, "HSE06, relaxed": 9.3}, "range_in_decades": 3.4}}, "notes": ["Its rates count the other saddle given too, while the barrier and the prefactor beside them are those of r²SCAN's highest alone. A height over it is from single points at both saddles, as the search left them, with spin tested only at a narrow gap. Relaxed HSE06 takes HSE06's.", "Much of the cell rearranges on the way, so its barrier and prefactor may depend strongly on the cell's size."]}, {"hop": "the spare oxide ion moves on", "the_spare's_place_moves,_whichever_O_takes_it,_by_Å": 6.42, "saddles_on_the_way": 3, "film's_change": {"furthest_move": "O by 1.89 Å", "move_over_0.5_Å": "7 O, 3 In and 2 Ga", "bonds_broken": "7 In–O and 2 Ga–O", "bonds_made": "6 In–O, 1 Ga–O and 1 Zn–O"}, "saddle": {"its_unstable_mode_moves_most": "O", "moving_O's_metals": "In at 2.01 Å (5 O), Zn at 2.07 Å (5 O), In at 2.24 Å (6 O)", "atoms_within_3.5_Å_of_the_moving_O_xyz": "O 0.00 0.00 0.00; In 0.91 1.32 1.21; Zn -1.49 0.07 -1.44; In 0.56 -1.99 0.86; O -0.63 -2.08 -1.24; In 1.11 -1.15 -2.13; In -2.10 -0.09 1.84; O 1.86 -0.61 2.04; O -1.92 2.00 -0.88; O -0.34 0.64 2.84; O -1.48 -2.10 1.43; O -0.23 0.15 -2.94; O 2.32 -2.00 -0.48; O -0.22 3.20 1.31", "imaginary_wavenumber_cm⁻¹": 114}, "end": {"it_is": "an oxide ion", "its_anions": [{"atom": "O", "its_metals_(and_how_many_O_each_has)": "Ga at 1.95 Å (5 O), In at 2.06 Å (6 O), Zn at 2.07 Å (5 O)", "Bader_charge_e": -1.27}]}, "end_over_the_start_eV": {"r²SCAN": 0.44, "HSE06": 0.36, "DD-PBE0": 0.32, "HISS": 0.24, "HSE06, relaxed": 0.34}, "barrier_eV": {"r²SCAN": 0.67, "HSE06": 0.67, "DD-PBE0": 0.66, "HISS": 0.68, "HSE06, relaxed": 0.67}, "barrier's_range_across_methods": {"eV": 0.01, "percent_of_their_mean": 2}, "zero-point_change_eV": 0.01, "other_saddles_that_slow_it": [{"over_r²SCAN's_highest_eV": {"r²SCAN": -0.06, "HSE06": -0.09, "DD-PBE0": -0.1, "HISS": -0.1}, "imaginary_wavenumber_cm⁻¹": 50, "zero-point_change_eV": 0.01, "prefactor_THz": {"100 °C": 0.69, "250 °C": 0.72, "400 °C": 0.73}}], "rates": {"100 °C": {"prefactor_THz": 0.89, "log10_of_the_rate_per_second": {"r²SCAN": 2.8, "HSE06": 2.9, "DD-PBE0": 3.0, "HISS": 2.8, "HSE06, relaxed": 2.9}, "range_in_decades": 0.2}, "250 °C": {"prefactor_THz": 0.94, "log10_of_the_rate_per_second": {"r²SCAN": 5.4, "HSE06": 5.4, "DD-PBE0": 5.5, "HISS": 5.4, "HSE06, relaxed": 5.5}, "range_in_decades": 0.1}, "400 °C": {"prefactor_THz": 0.96, "log10_of_the_rate_per_second": {"r²SCAN": 6.8, "HSE06": 6.9, "DD-PBE0": 6.9, "HISS": 6.8, "HSE06, relaxed": 6.9}, "range_in_decades": 0.1}}, "notes": ["Its rates count the other saddle given too, while the barrier and the prefactor beside them are those of r²SCAN's highest alone. A height over it is from single points at both saddles, as the search left them, with spin tested only at a narrow gap. Relaxed HSE06 takes HSE06's."]}], "barriers_of_the_other_hops_that_were_found,_in_r²SCAN_at_the_lower_cutoff_eV": [0.89, 1.01, 1.33]}, {"charge": "0", "start": {"it_is": "a peroxide ion", "bonds": ["O–O at 1.495 Å"], "its_anions": [{"atom": "O", "its_metals_(and_how_many_O_each_has)": "Zn at 2.06 Å (4 O), Ga at 2.28 Å (5 O), In at 2.38 Å (5 O)", "Bader_charge_e": -0.71}, {"atom": "O", "its_metals_(and_how_many_O_each_has)": "Zn at 2.01 Å (4 O), In at 2.19 Å (5 O)", "Bader_charge_e": -0.69}]}, "other_charges'_lowest_forms,_with_electrons_at_the_conduction_edge": {"−1": {"away_Å": 2.1, "over_this_start,_with_that_move_but_no_barrier_eV": {"r²SCAN": -0.69, "HSE06": -0.82, "DD-PBE0": -1.36, "HISS": -1.46, "HSE06, relaxed": -0.85}}, "−2": {"away_Å": 3.1, "over_this_start,_with_that_move_but_no_barrier_eV": {"r²SCAN": -1.49, "HSE06": -1.71, "DD-PBE0": -2.62, "HISS": -2.41, "HSE06, relaxed": -1.76}}}, "search": "36 relaxations at neighbouring places, 37 NEBs and 41 saddles, some of which may be the same", "hops": [{"hop": "the O–O bond passes to another pair of O", "saddles_on_the_way": 1, "film's_change": {"furthest_move": "O by 1.40 Å", "move_over_0.5_Å": "2 O and 1 Ga", "bonds_broken": "1 Ga–O and 1 Zn–O", "bonds_made": "2 Zn–O"}, "saddle": {"its_unstable_mode_moves_most": "O", "bonds": ["O–O at 2.006 Å", "O–O at 2.051 Å"], "its_anions": [{"atom": "O", "its_metals_(and_how_many_O_each_has)": "Ga at 1.91 Å (4 O), In at 2.16 Å (5 O), Zn at 2.18 Å (4 O)", "Bader_charge_e": -1.02}, {"atom": "O", "its_metals_(and_how_many_O_each_has)": "Ga at 1.93 Å (4 O), Zn at 1.99 Å (4 O), In at 2.17 Å (5 O)", "Bader_charge_e": -1.06}, {"atom": "O", "its_metals_(and_how_many_O_each_has)": "Zn at 2.04 Å (4 O), In at 2.11 Å (5 O)", "Bader_charge_e": -0.71}], "moving_O's_metals": "Zn at 2.04 Å (4 O), In at 2.11 Å (5 O)", "atoms_within_3.5_Å_of_the_moving_O_xyz": "O 0.00 0.00 0.00; O 0.75 -1.17 -1.45; Zn 1.48 0.82 1.14; O -1.47 1.29 0.61; In -0.58 -2.03 0.02; Ga -0.41 2.25 -0.69; O 1.29 2.38 -0.09; O -0.78 1.37 -2.25; Ga 0.09 -0.11 -2.89; O -2.50 -1.51 0.64; O 0.68 1.43 2.87; Zn -1.19 2.12 2.40; In -3.40 0.40 0.15; O 3.22 0.14 1.26", "imaginary_wavenumber_cm⁻¹": 294}, "end": {"it_is": "a peroxide ion", "bonds": ["O–O at 1.487 Å"], "its_anions": [{"atom": "O", "its_metals_(and_how_many_O_each_has)": "Ga at 1.90 Å (4 O)", "Bader_charge_e": -0.69}, {"atom": "O", "its_metals_(and_how_many_O_each_has)": "In at 2.05 Å (4 O), Zn at 2.08 Å (4 O)", "Bader_charge_e": -0.7}]}, "end_over_the_start_eV": {"r²SCAN": 0.37, "HSE06": 0.33, "DD-PBE0": 0.33, "HISS": 0.3, "HSE06, relaxed": 0.33}, "barrier_eV": {"r²SCAN": 1.1, "HSE06, relaxed": 1.58}, "barrier's_range_across_methods": {"eV": 0.78, "percent_of_their_mean": 50}, "zero-point_change_eV": -0.05, "rates": {"100 °C": {"prefactor_THz": 33.0, "log10_of_the_rate_per_second": {"r²SCAN": -1.4, "HSE06": -7.9, "DD-PBE0": -9.1, "HISS": -11.9, "HSE06, relaxed": -7.8}, "range_in_decades": 10.5}, "250 °C": {"prefactor_THz": 27.0, "log10_of_the_rate_per_second": {"r²SCAN": 2.8, "HSE06": -1.8, "DD-PBE0": -2.7, "HISS": -4.7, "HSE06, relaxed": -1.8}, "range_in_decades": 7.5}, "400 °C": {"prefactor_THz": 25.0, "log10_of_the_rate_per_second": {"r²SCAN": 5.2, "HSE06": 1.5, "DD-PBE0": 0.9, "HISS": -0.7, "HSE06, relaxed": 1.6}, "range_in_decades": 5.8}}, "notes": ["At the saddle, in HSE06, DD-PBE0 and HISS, it's at least partly spin-polarised, though the structure was found without spin."]}], "barriers_of_the_other_hops_that_were_found,_in_r²SCAN_at_the_lower_cutoff_eV": [1.24, 1.64, 1.71, 1.8, 1.85, 1.96], "notes": ["While its hops were searched, it settled 0.05 eV under the first search's lowest form, in r²SCAN, and they start from there.", "In r²SCAN, HSE06, DD-PBE0, HISS and relaxed HSE06, another charge's lowest form lies under the top of every hop that was found, so it may sooner change its charge in a film that has free electrons. Doing so in place may take more."]}], "note_on_the_runs": "A run of rough relaxations has up to four, with the time of all and the steps of the longest.", "run_times": ["rough r²SCAN relaxations of a search, in our DFT code, 23 runs (169 atoms): 401 to 1,745 s each on 4 vCPUs (AMD EPYC, AMD EPYC 9755, Intel Xeon).", "rough r²SCAN bands, with their saddles and descents, in our DFT code, 63 runs (169 atoms): 234 to 6,059 s each on 4 vCPUs (AMD EPYC, AMD EPYC 9755, Intel Xeon).", "r²SCAN saddle search and single point, in our DFT code, 3 runs (169 atoms): 265 to 1,024 s each on 8 vCPUs (AMD EPYC 9755, Intel Xeon).", "single points in HSE06, DD-PBE0, HISS, with the search for lower states, in our DFT code, 6 runs (169 atoms): 39 to 199 s each on one H100.", "HSE06 saddle search and single point, in our DFT code, 3 runs (169 atoms): 30 to 41 s each on one H100.", "r²SCAN relaxation and single point, in our DFT code, 3 runs (169 atoms): 258 to 337 s each on 8 vCPUs (AMD EPYC 9755, Intel Xeon).", "HSE06 relaxation and single point, in our DFT code, 3 runs (169 atoms): 25 to 32 s each on one H100.", "the whole cell's rough r²SCAN force constants, by finite differences, in our DFT code, 7 runs (169 atoms): 177 to 204 s each on one H100.", "single points in r²SCAN, HSE06, DD-PBE0, HISS, with the search for lower states, in our DFT code, 4 runs (169 atoms): 41 to 51 s each on one H100."]}